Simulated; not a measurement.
{"material": "Fm-3m InTe(111) on F-43m GaP(110)", "family": "metals on semiconductors and insulators", "design": {"substrate": "GaP", "film": "InTe", "fit": 1}, "method": "One abrupt interface between two stoichiometric slabs in vacuum, at 0 K, with the film strained to the substrate. Indices are on the axes of each space group's standard setting. Each crystal was relaxed beforehand in r²SCAN+rVV10 in VASP. The learned potential PET-MAD ranked its faces and endings, and with D3 chose the arrangement, and but for magnetic metals and some other magnets set the film's thinning and inner displacements and each slab's far face, which DFT holds as they are. r²SCAN+rVV10 in our DFT code (PAW, 480 eV, dipole correction) relaxed up to 6 Å on each side of the interface, and the same atoms of each slab alone, for up to three pairs of endings. The values are those of the pair with the highest work of separation less the cost of its two cuts, which is the potential's less what the bare slabs gain in DFT. Band edges are those of the unstrained bulk crystals in HSE06, plus any spin–orbit shift from r²SCAN in VASP, lined up by the atoms' potentials in each slab's middle, and followed to the interface along any field there.", "check_against_measurements": {"summary": "The barriers were compared with published measurements on 249 pairs, whatever face was measured and with a pair's two barriers related by its measured gap, and were 0.45 eV off for electrons and 0.53 for holes (root mean square), with the largest misses on wide gaps. Their differences between two substrates under one metal beat predicting none, though for electrons only narrowly without the gaps of over 5 eV, but those between two metals on one substrate didn't: they were 0.44 eV off against 0.38, though 70% of those measured at 0.2 eV or more had the right sign. The works were compared with those of 62 pairs, mostly from liquid drops on ceramics or glass and then raised by 28% (the median by which the solid metals' calculated surface energies exceed their liquids' measured surface tensions), and were 0.76 J/m² too high on average, most of all on nitrides, SiC and diamond, and their differences were worse than predicting none (1.04 against 0.54 J/m²). The dipole is unchecked. Where two metals' barriers were calculated to differ by 0.65 eV or more, the measured difference was typically a third of that, so a ranking of metals is the calculation's, and may not hold in real contacts. The 25 electron barriers that were calculated at 0.6 eV or less, with 1.5 eV or more for holes, were 0.5 eV too low on average. About a fifth of the library was added after this comparison: most of its magnets, ordered alloys and semimetals, every crystal of over 24 atoms, and those with Pr, Nd or a noble gas. Eleven electron barriers with those metals, seven of them Cr's, were then 0.77 eV off, or 0.43 without Cr on BN, which was 2.2 eV too low. Three more were stopped unfinished.", "properties": {"electron barrier": {"bar": "missed, with an error in a change of substrate of 0.63 eV, against a bar of 0.40 and 1.31 for predicting no change", "least_change_taken_as_resolved": "0.65 eV"}, "hole barrier": {"bar": "missed, with an error in a change of substrate of 0.80 eV, against a bar of 0.40 and 1.71 for predicting no change", "least_change_taken_as_resolved": "0.8 eV"}}, "failed": {"a barrier's change between two metals on one substrate": "an error of 0.44 eV, against a bar of 0.40 and 0.38 for predicting no change", "work of separation": "an error in a change of 1.04 J/m², against a bar of 0.45 and 0.54 for predicting no change"}}, "known_limit": "Against measurements of liquid metals on crystals with a gap, this method's works of separation did worse than predicting no change. They are those of ideal, clean faces, and can be many times the measured ones, above all on diamond, SiC and nitrides. Our DFT code often warns that a k-mesh, which is shifted off Γ, lacks the crystal's symmetry. For 107 bulk crystals with that warning, the HSE06 gaps were within 0.1 eV of VASP's. Its effect on the slabs is untested.", "warnings": ["Nothing tests how far the two crystals would react in time, or whether this interface could be grown. Other faces, endings or oxygen contents can give very different values."], "caution": "Some of these results are doubtful; see the notes after them.", "substrate": {"formula": "GaP", "space_group": "F-43m", "lattice_lengths_A": [5.434, 5.434, 5.434], "face": "(110)", "cells_in_the_ending": 1, "outer_planes_before_relaxing": "GaP, GaP at 1.9 Å", "on_the_relaxed_bare_face": "each element's outermost atom lies at a depth of 0.0 Å for P and 0.6 Å for Ga", "hse06_gap_eV": 2.21, "r2scan_rvv10_gap_without_spin_orbit_coupling_eV": 1.79, "spin_orbit_coupling_included": true, "bare_ionisation_energy_eV": 5.75, "bare_electron_affinity_eV": 3.53}, "film": {"formula": "InTe", "space_group": "Fm-3m", "lattice_lengths_A": [6.197, 6.197, 6.197], "face": "(111)", "cells_in_the_ending": 1, "outer_planes_before_relaxing": "In, Te at 1.8 Å", "on_the_relaxed_bare_face": "each element's outermost atom lies at a depth of 0.0 Å for In and 1.9 Å for Te", "note": "The lattice lengths are the unstrained crystal's, and the bare levels the strained film's.", "bare_work_function_eV": 4.13}, "fit": "5 cells of InTe(111) on 4 of GaP(110), with [1-21] along [1-10], in 83.5 Å² and 120 atoms; the film is strained by +1.2% and −0.8% in the plane and −0.2% along its normal", "values": {"electron_barrier_eV": 1.12, "hole_barrier_eV": 1.09, "work_of_separation_J_per_m2": 0.79, "shortest_distance_across_A": 2.57, "interface_dipole_eV": -0.52}, "standard_errors": {}, "definitions": {"electron_barrier_eV": "The substrate's conduction edge less the Fermi level.", "hole_barrier_eV": "The Fermi level less the substrate's valence edge.", "work_of_separation_J_per_m2": "The energy to part the interface into two relaxed slabs, with the film still strained.", "shortest_distance_across_A": "The shortest distance between an atom of the substrate and one of the film.", "interface_dipole_eV": "How far joining raises the film's levels against the substrate's, from where a common vacuum level puts them."}, "search": ["the learned potential PET-MAD, with D3's dispersion, relaxed 32 placings of 2 pairs of endings, and has a work of separation of 0.76 J/m² for this one", "GaP ends, before relaxing and in one cell of its face, in GaP, GaP at 1.9 Å", "InTe ends, before relaxing and in one cell of its face, in In, Te at 1.8 Å"], "other_endings": ["in the same DFT with InTe ending in Te, In at 1.8 Å, which ranks 0.50 J/m² behind: electron barrier 1.73 eV, hole barrier 0.49 eV, dipole −0.25 eV and work of separation 0.29 J/m², with a bare work function of 5.01 eV for InTe and Te–Ga nearest across (its joined cell's furthest atom, of Ga, moved 0.52 Å)"], "bonding": "shortest distance across 2.57 Å (In–P, the film's atom first); contacts within 1.17 times their covalent radii and 0.7 Å of both atoms' shortest: In–P 4.8 per nm² at 2.57–2.75 Å, In–Ga 3.6 per nm² at 2.66–2.85 Å, Te–Ga 1.2 per nm² at 2.72 Å", "structure": {"cell_A": [[-7.685, 0.0, 0.0], [-3.843, -10.869, 0.0], [0.0, 0.0, 46.08]], "symbols": "Ga P Ga P Ga P Ga P Ga P Ga P Ga P Ga P Ga P Ga P Ga P Ga P Ga P Ga P Ga P Ga P Ga P Ga P Ga P Ga P Ga P Ga P Ga P Ga P Ga P Ga P Ga P Ga P Ga P Ga P Ga P Ga P Ga P Ga P Ga P Ga P Ga P Ga P Ga P Ga P Te In Te In Te In Te In Te In Te In Te In Te In Te In Te In Te In Te In Te In Te In Te In Te In Te In Te In Te In Te In", "substrate_atoms": 80, "positions_from_the_learned_potential_A": [[-5.77, -3.1, 7.5], [-7.69, -4.23, 6.9], [-7.69, -5.43, 8.95], [-5.77, -1.36, 9.04], [-5.76, -2.73, 10.97], [-7.69, -4.1, 10.93], [-7.69, -5.43, 12.87], [-5.76, -1.36, 12.87], [-5.76, -2.72, 14.79], [-7.69, -4.08, 14.79], [-7.69, -5.43, 16.71], [-5.76, -1.36, 16.71], [-5.76, -2.72, 18.63], [-7.69, -4.08, 18.63], [-7.68, -5.44, 20.52], [-5.77, -1.34, 20.52], [-5.74, -2.69, 22.41], [-7.67, -4.07, 22.41], [-7.63, -5.42, 24.32], [-5.64, -1.48, 24.42], [-1.93, -3.1, 7.5], [-3.85, -4.23, 6.9], [-3.84, -5.43, 8.95], [-1.92, -1.36, 9.04], [-1.92, -2.73, 10.97], [-3.84, -4.1, 10.93], [-3.84, -5.43, 12.87], [-1.92, -1.36, 12.87], [-1.92, -2.72, 14.79], [-3.84, -4.08, 14.79], [-3.84, -5.43, 16.71], [-1.92, -1.36, 16.71], [-1.92, -2.72, 18.63], [-3.84, -4.08, 18.63], [-3.84, -5.45, 20.53], [-1.93, -1.35, 20.57], [-1.92, -2.74, 22.48], [-3.85, -4.07, 22.45], [-3.92, -5.5, 24.27], [-1.9, -1.33, 24.41], [-5.77, -8.53, 7.5], [-7.69, -9.67, 6.9], [-7.69, -10.87, 8.95], [-5.77, -6.79, 9.04], [-5.76, -8.17, 10.97], [-7.69, -9.53, 10.93], [-3.84, 0.0, 12.87], [-5.76, -6.79, 12.87], [-5.76, -8.15, 14.79], [-7.69, -9.51, 14.79], [-3.84, 0.0, 16.71], [-5.76, -6.79, 16.71], [-5.76, -8.15, 18.63], [-7.69, -9.51, 18.63], [-3.85, -0.01, 20.52], [-5.76, -6.8, 20.55], [-5.77, -8.15, 22.47], [-7.7, -9.5, 22.43], [-7.61, -10.75, 24.4], [-5.81, -6.9, 24.44], [-9.61, -8.53, 7.5], [-3.85, -9.67, 6.9], [-3.84, -10.87, 8.95], [-9.61, -6.79, 9.04], [-9.61, -8.17, 10.97], [-3.84, -9.53, 10.93], [0.0, 0.0, 12.87], [-9.61, -6.79, 12.87], [-9.61, -8.15, 14.79], [-3.84, -9.51, 14.79], [0.0, 0.0, 16.71], [-9.61, -6.79, 16.71], [-9.61, -8.15, 18.63], [-3.84, -9.51, 18.63], [-3.84, -10.86, 20.56], [-9.61, -6.8, 20.57], [-9.62, -8.16, 22.49], [-3.84, -9.52, 22.53], [-7.55, -0.11, 24.38], [-9.61, -6.74, 24.42], [-8.05, -2.31, 39.18], [-6.75, -0.14, 37.8], [-1.7, -0.12, 35.71], [-8.08, -2.29, 34.05], [-6.8, -0.12, 32.27], [-1.65, -0.11, 30.44], [-7.89, -2.23, 28.24], [-10.62, -10.72, 26.9], [-4.2, -4.48, 39.18], [-2.9, -2.31, 37.8], [-5.54, -2.29, 35.71], [-4.24, -4.47, 34.05], [-2.96, -2.29, 32.27], [-5.43, -2.27, 30.43], [-4.1, -4.48, 26.87], [-2.62, -2.07, 26.75], [-4.2, -8.83, 39.18], [-2.9, -6.66, 37.8], [-5.54, -6.64, 35.71], [-4.24, -8.82, 34.05], [-2.96, -6.64, 32.27], [-5.49, -6.6, 30.48], [-4.41, -8.66, 28.25], [-2.56, -7.01, 26.91], [-8.05, -6.66, 39.18], [-6.75, -4.49, 37.8], [-1.7, -4.46, 35.71], [-8.08, -6.64, 34.05], [-6.8, -4.47, 32.27], [-1.63, -4.52, 30.32], [-7.81, -6.71, 28.17], [-6.74, -3.49, 25.91], [-4.2, -0.14, 39.18], [-6.75, -8.83, 37.8], [-9.38, -8.81, 35.71], [-4.24, -0.12, 34.05], [-6.8, -8.82, 32.27], [-9.27, -8.78, 30.35], [-4.21, -0.2, 28.26], [-6.76, -8.71, 26.24]], "relaxed_positions_A": [[-5.77, -3.1, 7.5], [-7.69, -4.23, 6.9], [-7.69, -5.43, 8.95], [-5.77, -1.36, 9.04], [-5.76, -2.73, 10.97], [-7.69, -4.1, 10.93], [-7.69, -5.43, 12.87], [-5.76, -1.36, 12.87], [-5.76, -2.72, 14.79], [-7.69, -4.08, 14.79], [-7.69, -5.43, 16.71], [-5.76, -1.36, 16.71], [-5.76, -2.72, 18.63], [-7.69, -4.08, 18.63], [-7.68, -5.45, 20.54], [-5.77, -1.35, 20.54], [-5.74, -2.69, 22.45], [-7.67, -4.07, 22.43], [-7.62, -5.42, 24.37], [-5.65, -1.46, 24.45], [-1.93, -3.1, 7.5], [-3.85, -4.23, 6.9], [-3.84, -5.43, 8.95], [-1.92, -1.36, 9.04], [-1.92, -2.73, 10.97], [-3.84, -4.1, 10.93], [-3.84, -5.43, 12.87], [-1.92, -1.36, 12.87], [-1.92, -2.72, 14.79], [-3.84, -4.08, 14.79], [-3.84, -5.43, 16.71], [-1.92, -1.36, 16.71], [-1.92, -2.72, 18.63], [-3.84, -4.08, 18.63], [-3.83, -5.45, 20.53], [-1.92, -1.36, 20.58], [-1.92, -2.74, 22.51], [-3.85, -4.08, 22.44], [-3.9, -5.53, 24.26], [-1.89, -1.33, 24.43], [-5.77, -8.53, 7.5], [-7.69, -9.67, 6.9], [-7.69, -10.87, 8.95], [-5.77, -6.79, 9.04], [-5.76, -8.17, 10.97], [-7.69, -9.53, 10.93], [-3.84, 0.0, 12.87], [-5.76, -6.79, 12.87], [-5.76, -8.15, 14.79], [-7.69, -9.51, 14.79], [-3.84, 0.0, 16.71], [-5.76, -6.79, 16.71], [-5.76, -8.15, 18.63], [-7.69, -9.51, 18.63], [-3.84, -0.01, 20.54], [-5.75, -6.81, 20.56], [-5.78, -8.16, 22.5], [-7.71, -9.51, 22.45], [-7.6, -10.73, 24.45], [-5.8, -6.92, 24.48], [-9.61, -8.53, 7.5], [-3.85, -9.67, 6.9], [-3.84, -10.87, 8.95], [-9.61, -6.79, 9.04], [-9.61, -8.17, 10.97], [-3.84, -9.53, 10.93], [0.0, 0.0, 12.87], [-9.61, -6.79, 12.87], [-9.61, -8.15, 14.79], [-3.84, -9.51, 14.79], [0.0, 0.0, 16.71], [-9.61, -6.79, 16.71], [-9.61, -8.15, 18.63], [-3.84, -9.51, 18.63], [-3.84, -10.86, 20.58], [-9.6, -6.8, 20.57], [-9.61, -8.16, 22.51], [-3.84, -9.52, 22.55], [-7.56, -0.07, 24.43], [-9.59, -6.75, 24.43], [-8.12, -2.42, 39.09], [-6.82, -0.25, 37.71], [-1.77, -0.23, 35.62], [-8.15, -2.4, 33.96], [-6.87, -0.23, 32.18], [-1.73, -0.11, 30.44], [-7.94, -2.25, 28.3], [-10.72, -10.69, 27.0], [-4.28, -4.59, 39.09], [-2.98, -2.42, 37.71], [-5.61, -2.4, 35.62], [-4.31, -4.58, 33.96], [-3.03, -2.4, 32.18], [-5.42, -2.42, 30.34], [-4.06, -4.48, 26.76], [-2.66, -2.02, 26.79], [-4.28, -8.94, 39.09], [-2.98, -6.77, 37.71], [-5.61, -6.75, 35.62], [-4.31, -8.93, 33.96], [-3.03, -6.75, 32.18], [-5.07, -5.72, 29.95], [-4.54, -8.68, 28.41], [-2.61, -7.13, 26.91], [-8.12, -6.77, 39.09], [-6.82, -4.6, 37.71], [-1.77, -4.57, 35.62], [-8.15, -6.75, 33.96], [-6.87, -4.58, 32.18], [-1.75, -4.6, 30.25], [-7.88, -6.75, 28.28], [-6.75, -3.46, 25.95], [-4.28, -0.25, 39.09], [-6.82, -8.94, 37.71], [-9.46, -8.92, 35.62], [-4.31, -0.23, 33.96], [-6.87, -8.93, 32.18], [-9.29, -8.84, 30.37], [-4.3, -0.19, 28.36], [-6.79, -8.73, 26.3]], "largest_force_eV_per_A": 0.027}, "notes_on_the_results": {"warnings": ["The joined cell has rearranged, moving an atom of Te in InTe by 1.9 Å, and another search could end elsewhere."]}, "run_times": ["structure search with the learned potential PET-MAD and D3 (120 atoms): 227 s on 16 vCPUs (AMD EPYC).", "r²SCAN+rVV10 potentials and edges of a bulk crystal in our DFT code (2 atoms): 3 s on 16 vCPUs (AMD EPYC).", "HSE06 band edges of a bulk crystal in our DFT code (2 atoms): 8 s on 16 vCPUs (Intel Xeon).", "r²SCAN+rVV10 relaxation of a slab in our DFT code, 5 runs (40 to 120 atoms): 28 to 244 s each on 16 vCPUs (AMD EPYC, Intel Xeon).", "r²SCAN+rVV10 single point of a slab in our DFT code, 2 runs (120 atoms): 203 to 504 s each on 60 vCPUs (AMD EPYC).", "r²SCAN+rVV10 single point of a slab in our DFT code, 3 runs (40 to 80 atoms): 61 to 125 s each on 16 vCPUs (AMD EPYC, Intel Xeon)."]}